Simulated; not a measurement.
{"property": "segregation of a dopant, solute or vacancy to a planar fault", "host": "Si", "host_structure": "diamond-cubic", "fault": "coherent twin boundary on (1 1 1)", "guest": "B on a site of Si, at a charge of −1", "series": ["Guests on sites of Si at the coherent twin boundary on (1 1 1) in diamond-cubic Si"], "definition": "A segregation energy is that of the cell with the guest at a site, less that with it at the reference, 8.2 Å from the fault's middle. A negative one means that the fault binds the guest. The cell has a uniform background of opposite charge, and no free carriers. The record is for this charge alone, which needn't be the stable one.", "method": "r²SCAN in VASP 6.6.1, with plane waves and PAW, in a fixed periodic cell of 288 sites, in which the faults lie 19 Å apart and the guest 13.3 Å from its images. The learned potential PET-MAD, which knows no charge, relaxed 24 starts, with the guest or its neighbours pushed off each site. r²SCAN relaxed every atom, from each ideal site, shaken and without symmetry. It took the PAW files Si and B, and our own optimiser moved the atoms. Any Bader charges are critic2's, on VASP's grid, and any moments are within the PAW spheres. The plane waves had a cutoff of 400 eV, with Gaussian smearing of 0.01 eV, and energies are taken to zero width. The k-mesh was 2×2×1, shifted off Γ. Each final structure was run with and without spin, unless it had closed shells and a gap of over 0.4 eV, and the lower state kept. HSE06 and PBEsol repeated the main sites as single points on r²SCAN's structures, at 400 and 400 eV. The structures were scaled by 0.999 for PBEsol, which brings the pure host to that functional's own volume. HSE06 began from r²SCAN's spin, at the one k-point (¼, ¼, ¼) and with a coarser grid for the orbitals, and its energies add r²SCAN's change from those to its own mesh and grid. There is no spin–orbit coupling, and no vibration or temperature. Neighbours are listed out to 2.87 Å, or to 1.22 times the nearest one's distance if that is more. The clean fault's and the perfect crystal's values are from smaller cells, with their own meshes and cutoffs. VASP's warning BRMIX is harmless where it comes from starting a charged cell with neutral atoms' densities.", "known_errors": "No segregation energy has been checked against a measurement. Wider or longer cells moved ten guests' energies by 0.003 eV (3%) on average, and at most by 0.019. A search with about three times the starts, and harder shakes, changed one of 32 cases drawn at random by over 0.01 eV: an interstitial H, by 0.08. None of those guests had a lone pair. Any checks and tests that are quoted were made in another program, our DFT code, on like cells. On 33 cases in semiconductors, the two programs' segregation energies differed on average by 0.005 eV (2%) in r²SCAN and 0.004 (2%) in HSE06, and at most by 0.04 of 1.5 eV.", "segregation_energy_on_the_site_nearest_the_fault's_middle_eV": {"r2SCAN": 0.053, "HSE06": 0.044, "PBEsol": 0.045}, "agreement": "The methods agree on the sign. They span 0.009, or 19% of their mean size.", "lowest_site_near_the_fault": {"height_ang": -5.11, "segregation_energy_eV": {"r2SCAN": -0.002, "HSE06": -0.003, "PBEsol": -0.003}}, "sites": [{"height_ang": -1.19, "segregation_energy_eV": {"r2SCAN": 0.053, "HSE06": 0.044, "PBEsol": 0.045}, "r2SCAN": {"without_the_guest": {"stacking": "hexagonal", "neighbours_ang": "3 Si at 2.356, 1 Si at 2.374"}, "neighbours_ang": "3 Si at 2.083, 1 Si at 2.104", "move_off_the_site_ang": 0.0, "bader_charge_e": -1.2, "gap_on_a_mesh_that_misses_the_band_edges_eV": 0.78}}, {"height_ang": -1.97, "segregation_energy_eV": {"r2SCAN": 0.014, "HSE06": 0.01, "PBEsol": 0.01}, "r2SCAN": {"without_the_guest": {"stacking": "cubic", "neighbours_ang": "4 Si at 2.356"}, "neighbours_ang": "1 Si at 2.078, 3 Si at 2.085", "move_off_the_site_ang": 0.0, "bader_charge_e": -1.2, "gap_on_a_mesh_that_misses_the_band_edges_eV": 0.79}}, {"height_ang": -4.33, "segregation_energy_eV": {"r2SCAN": 0.004}, "r2SCAN": {"without_the_guest": {"stacking": "cubic", "neighbours_ang": "4 Si at 2.355"}, "neighbours_ang": "4 Si at 2.084", "move_off_the_site_ang": 0.0, "bader_charge_e": -1.1, "gap_on_a_mesh_that_misses_the_band_edges_eV": 0.8}}, {"height_ang": -5.11, "segregation_energy_eV": {"r2SCAN": -0.002, "HSE06": -0.003, "PBEsol": -0.003}, "r2SCAN": {"without_the_guest": {"stacking": "cubic", "neighbours_ang": "4 Si at 2.355"}, "neighbours_ang": "4 Si at 2.084", "move_off_the_site_ang": 0.0, "bader_charge_e": -1.2, "gap_on_a_mesh_that_misses_the_band_edges_eV": 0.82}}, {"height_ang": -7.47, "segregation_energy_eV": {"r2SCAN": 0.001}, "r2SCAN": {"without_the_guest": {"stacking": "cubic", "neighbours_ang": "4 Si at 2.355"}, "neighbours_ang": "4 Si at 2.084", "move_off_the_site_ang": 0.0, "bader_charge_e": -1.2, "gap_on_a_mesh_that_misses_the_band_edges_eV": 0.83}}, {"height_ang": 8.25, "role": "the reference", "stands_at_eV": 0.0, "r2SCAN": {"without_the_guest": {"stacking": "cubic", "neighbours_ang": "4 Si at 2.355"}, "neighbours_ang": "4 Si at 2.084", "move_off_the_site_ang": 0.0, "bader_charge_e": -1.2, "gap_on_a_mesh_that_misses_the_band_edges_eV": 0.84}}], "clean_fault_r2SCAN": {"energy_mJ_per_m2": 19.0, "expansion_along_the_normal_ang": 0.017, "volume_for_each_site_ang3": 20.14}, "perfect_crystal_r2SCAN": {"space_group": "Fd-3m (227)", "unstrained_cell_to_which_the_indices_refer": {"a_ang": 5.44, "b_ang": 5.44, "c_ang": 5.44, "alpha": 90.0, "beta": 90.0, "gamma": 90.0}, "bulk_modulus_at_fixed_shape_and_sites_GPa": 98, "unstrained_gap_on_its_own_denser_mesh_eV": 0.78}, "structures_r2SCAN": {"about": "The atoms are those nearest the guest, in Å from it, with z along the fault's normal.", "cell_ang": [[11.54, -6.663, 0.0], [0.0, 13.325, 0.0], [0.0, 0.0, 37.723]], "at_a_height_of_-1.19_ang": ["B 0.000 0.000 0.000", "Si 1.702 0.981 -0.691", "Si 0.000 -1.965 -0.690", "Si -1.703 0.981 -0.691", "Si 0.000 -0.001 2.104", "Si 1.895 1.093 -3.058", "Si 0.000 -2.190 -3.058", "Si -1.896 1.093 -3.058", "Si 1.893 3.261 -0.007", "Si -1.894 3.261 -0.007", "Si 3.772 0.007 -0.007", "Si -1.879 -3.272 -0.007", "Si 1.878 -3.272 -0.007", "Si -3.773 0.007 -0.007", "Si 1.875 1.082 3.105", "Si -0.001 -2.167 3.105", "Si -1.876 1.082 3.105"], "at_the_reference": ["B 0.000 0.000 0.000", "Si 0.000 0.000 2.081", "Si 1.704 0.984 -0.687", "Si -0.001 -1.968 -0.688", "Si -1.704 0.984 -0.688", "Si 1.896 1.096 -3.058", "Si -1.874 -1.082 3.076", "Si 1.875 -1.083 3.077", "Si 0.000 -2.188 -3.060", "Si 0.000 2.165 3.077", "Si -1.896 1.096 -3.059", "Si 1.877 -3.274 -0.010", "Si 3.774 0.012 -0.010", "Si -1.878 -3.274 -0.010", "Si -3.774 0.012 -0.010", "Si -1.896 3.263 -0.010", "Si 1.897 3.264 -0.010"]}, "run_times": ["r²SCAN relaxation of the perfect crystal, in VASP (2 atoms): 40 s on 16 vCPUs (AMD EPYC).", "r²SCAN relaxation of a fault, with single points of it and of the perfect crystal, in VASP (24 atoms): 175 s on 32 vCPUs (Intel Xeon).", "a search of a guest's sites and forms on the learned potential PET-MAD (288 atoms): 145 s on 16 vCPUs (AMD EPYC).", "r²SCAN runs of the wide cell without a guest, in VASP, 2 runs (288 atoms): 1,204 to 2,987 s each on 32 vCPUs (AMD EPYC).", "r²SCAN relaxation and single point of a guest at one site, in VASP, 6 runs (288 atoms): 2,579 to 5,436 s each on 32 vCPUs (AMD EPYC).", "HSE06 single points on r²SCAN's structures, in VASP, 4 runs (288 atoms): 3,240 to 6,236 s each on 32 vCPUs (AMD EPYC, Intel Xeon).", "PBEsol search for the perfect crystal's volume, in VASP (2 atoms): 10 s on 16 vCPUs (Intel Xeon).", "PBEsol single points on r²SCAN's structures, in VASP, 4 runs (288 atoms): 769 to 1,040 s each on 32 vCPUs (AMD EPYC)."]}